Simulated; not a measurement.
{"material": "C2/c Ta₂O₅(100) on Cmc2₁ Si₂N₂O(100)", "family": "junctions of semiconductors and insulators", "design": {"substrate": "Si2N2O", "film": "Ta2O5", "fit": 1}, "method": "One abrupt interface between two stoichiometric slabs in vacuum, at 0 K, with the film strained to the substrate. Indices are on the axes of each space group's standard setting. Each crystal was relaxed beforehand in r²SCAN+rVV10 in VASP. The learned potential PET-MAD ranked its faces and endings, and with D3 chose the arrangement, and but for magnetic metals and some other magnets set the film's thinning and inner displacements and each slab's far face, which DFT holds as they are. r²SCAN+rVV10 in our DFT code (PAW, 480 eV, dipole correction) relaxed up to 6 Å on each side of the interface, and the same atoms of each slab alone, for up to three pairs of endings. The values are those of the pair with the highest work of separation less the cost of its two cuts, which is the potential's less what the bare slabs gain in DFT. That pair's bare substrate is then looked up in a table, made once beforehand, of the slabs that this library's calculations relaxed for the same cut of that face. The lowest in the same cell and on the same k-mesh is taken, unless one on another mesh, or in a smaller cell that tiles this one, is clearly lower. Any with more paired anions is passed over. The table's slab is run as it stands, in this cell and on this k-mesh, and here it's 0.39 J/m² lower than the search's own. So the work of separation, the substrate's bare levels and the dipole are that slab's. The bare film is the search's own, and may not be its lowest. The field that carries the joined cell's band edges to the interface is still fitted with the search's own slab. Band edges are those of the unstrained bulk crystals in HSE06, plus any spin–orbit shift, lined up by the atoms' potentials in each slab's middle, and followed to the interface along any field there. The spin–orbit shifts of Ta₂O₅ are from r²SCAN in VASP.", "check_against_measurements": {"summary": "The valence offsets were compared with published measurements on 103 pairs, whatever face was measured, and the conduction offsets on 40, many of them derived from measured gaps. They were 0.91 and 0.93 eV off (root mean square). Half of the valence offsets were within 0.38 eV, but 19 missed by over 1 eV, and the worst by 3.9 eV. Sorted afterwards, those with a face that is said to be made neutral by a partly filled plane, or with a warning of a field, did no better than predicting no change, and those with a gap of over 6 eV were about 1.2 eV off. The work and the dipole are unchecked. About a fifth of the library was added after this comparison: most of its magnets, ordered alloys and semimetals, every crystal of over 24 atoms, and those with Pr, Nd or a noble gas.", "properties": {"valence offset": {"bar": "missed, with a mean error in a change of 0.92 eV, against a bar of 0.35 and 1.76 for predicting no change", "least_change_taken_as_resolved": "0.95 eV"}, "conduction offset": {"bar": "missed, with a mean error in a change of 0.70 eV, against a bar of 0.35 and 1.42 for predicting no change", "least_change_taken_as_resolved": "0.95 eV"}}}, "known_limit": "Our DFT code often warns that a k-mesh, which is shifted off Γ, lacks the crystal's symmetry. For 107 bulk crystals with that warning, the HSE06 gaps were within 0.1 eV of VASP's. Its effect on the slabs is untested.", "warnings": ["This is the B form of Ta₂O₅, which is made under pressure, and not the form of usual films.", "Nothing tests how far the two crystals would react in time, or whether this interface could be grown. Other faces, endings or oxygen contents can give very different values."], "caution": "Some of these results are doubtful; see the notes after them.", "substrate": {"formula": "Si2N2O", "space_group": "Cmc2_1", "lattice_lengths_A": [8.874, 5.489, 4.849], "face": "(100)", "cells_in_the_ending": 1, "outer_planes_before_relaxing": "O, Si₂ at 1.6 Å, N₂ at 1.9 Å, N₂ at 2.5 Å (the cut goes through a plane of O₂, and leaves it partly filled, with O)", "on_the_relaxed_bare_face": "each element's outermost atom lies at a depth of 0.0 Å for O, 1.2 Å for Si and 1.4 Å for N", "hse06_gap_eV": 6.65, "r2scan_rvv10_gap_without_spin_orbit_coupling_eV": 5.54, "spin_orbit_coupling_included": false, "bare_ionisation_energy_eV": 8.06, "bare_electron_affinity_eV": 1.41}, "film": {"formula": "Ta2O5", "space_group": "C2/c", "lattice_lengths_A": [12.798, 4.838, 5.511], "face": "(100)", "cells_in_the_ending": 1, "outer_planes_before_relaxing": "O₂, Ta₂ at 0.8 Å, O₂ at 1.2 Å, O₂ at 2.5 Å", "on_the_relaxed_bare_face": "each element's outermost atom lies at a depth of 0.0 Å for O and 0.8 Å for Ta", "note": "The lattice lengths are the unstrained crystal's, and the bare levels the strained film's.", "hse06_gap_eV": 4.66, "r2scan_rvv10_gap_without_spin_orbit_coupling_eV": 3.68, "spin_orbit_coupling_included": true, "bare_ionisation_energy_eV": 8.87, "bare_electron_affinity_eV": 4.21}, "fit": "1 cell of Ta₂O₅(100) on 1 of Si₂N₂O(100), with [010] along [001], in 26.6 Å² and 92 atoms; the film is strained by +0.2% and −0.4% in the plane and −0.1% along its normal", "values": {"valence_offset_eV": -0.87, "conduction_offset_eV": -2.85, "work_of_separation_J_per_m2": 2.67, "shortest_distance_across_A": 1.67, "interface_dipole_eV": -0.06, "alignment": "staggered (type II), with the lower conduction edge in Ta₂O₅ and the higher valence edge in Si₂N₂O"}, "standard_errors": {}, "definitions": {"valence_offset_eV": "The film's valence edge less the substrate's.", "conduction_offset_eV": "The film's conduction edge less the substrate's.", "work_of_separation_J_per_m2": "The energy to part the interface into two relaxed slabs, with the film still strained.", "shortest_distance_across_A": "The shortest distance between an atom of the substrate and one of the film.", "interface_dipole_eV": "How far joining raises the film's levels against the substrate's, from where a common vacuum level puts them."}, "search": ["the learned potential PET-MAD, with D3's dispersion, relaxed 32 placings, and has a work of separation of 3.01 J/m² for this one, against its own bare slabs", "Si₂N₂O ends, before relaxing and in one cell of its face, in O, Si₂ at 1.6 Å, N₂ at 1.9 Å, N₂ at 2.5 Å (the cut goes through a plane of O₂, and leaves it partly filled, with O)", "Ta₂O₅ ends, before relaxing and in one cell of its face, in O₂, Ta₂ at 0.8 Å, O₂ at 1.2 Å, O₂ at 2.5 Å"], "other_endings": [], "bonding": "shortest distance across 1.67 Å (O–Si, the film's atom first); contacts within 1.17 times their covalent radii and 0.7 Å of both atoms' shortest: O–Si 3.8 per nm² at 1.67 Å, Ta–O 3.8 per nm² at 1.90 Å", "structure": {"cell_A": [[4.849, 0.0, 0.0], [0.0, 5.489, 0.0], [0.0, 0.0, 53.76]], "symbols": "O Si Si N N N N Si Si O O Si Si N N N N Si Si O O Si Si N N N N Si Si O O Si Si N N N N Si Si O O Si Si N N N N Si Si O O O Ta Ta O O O O O O Ta Ta O O O O Ta Ta O O O O O O Ta Ta O O O O Ta Ta O O O O O O Ta Ta O O", "substrate_atoms": 50, "positions_from_the_learned_potential_A": [[0.34, 1.61, 6.58], [0.06, 1.88, 8.05], [2.4, 3.49, 8.6], [3.22, 2.06, 8.62], [0.76, 3.45, 8.64], [0.75, 0.74, 9.23], [3.2, 4.84, 9.14], [2.41, 0.85, 9.54], [0.03, 4.72, 9.54], [0.22, 4.32, 11.11], [2.71, 1.15, 11.11], [4.85, 4.66, 12.68], [2.42, 0.83, 12.68], [3.17, 4.81, 13.04], [0.75, 0.68, 13.04], [0.75, 3.43, 13.62], [3.17, 2.06, 13.62], [2.42, 3.57, 13.98], [4.85, 1.91, 13.98], [0.25, 1.57, 15.55], [2.68, 3.92, 15.55], [4.85, 1.91, 17.12], [2.42, 3.57, 17.12], [3.17, 2.06, 17.48], [0.75, 3.43, 17.48], [0.75, 0.68, 18.06], [3.17, 4.81, 18.06], [2.42, 0.83, 18.42], [4.85, 4.66, 18.42], [0.25, 4.32, 19.99], [2.68, 1.17, 19.99], [4.85, 4.66, 21.55], [2.42, 0.83, 21.55], [3.17, 4.81, 21.92], [0.75, 0.68, 21.92], [0.75, 3.43, 22.49], [3.17, 2.06, 22.49], [2.42, 3.57, 22.85], [4.85, 1.91, 22.85], [0.34, 1.59, 24.4], [2.6, 3.91, 24.43], [0.02, 1.8, 25.98], [2.42, 3.44, 25.98], [3.17, 1.9, 26.15], [0.78, 3.28, 26.5], [0.77, 0.52, 26.86], [3.2, 4.64, 26.93], [2.45, 0.69, 27.15], [0.01, 4.55, 27.39], [2.86, 1.16, 28.62], [0.04, 1.67, 47.18], [4.59, 4.41, 47.18], [0.97, 0.17, 46.37], [3.66, 2.92, 46.38], [2.17, 4.13, 46.38], [2.46, 1.38, 46.38], [4.24, 3.0, 44.58], [0.39, 0.26, 44.58], [2.6, 4.89, 43.24], [2.03, 2.15, 43.24], [3.55, 3.37, 42.85], [1.09, 0.63, 42.84], [4.39, 1.58, 42.03], [0.25, 4.32, 42.03], [2.67, 3.25, 40.93], [1.97, 0.51, 40.93], [3.5, 1.44, 40.11], [1.14, 4.19, 40.11], [4.48, 5.43, 39.72], [0.16, 2.69, 39.72], [1.86, 4.58, 38.38], [2.78, 1.83, 38.38], [0.16, 0.97, 37.04], [4.48, 3.72, 37.05], [1.13, 4.96, 36.65], [3.5, 2.22, 36.65], [1.97, 3.15, 35.84], [2.67, 0.41, 35.84], [0.25, 4.83, 34.74], [4.39, 2.1, 34.72], [1.11, 3.05, 33.96], [3.57, 0.3, 33.89], [2.03, 1.52, 33.53], [2.6, 4.26, 33.53], [4.29, 0.58, 32.18], [0.38, 3.49, 32.18], [2.66, 2.39, 30.95], [2.42, 4.9, 30.53], [3.62, 0.94, 30.36], [1.16, 3.48, 30.5], [0.15, 4.45, 29.05], [0.37, 1.85, 29.82]], "relaxed_positions_A": [[0.34, 1.61, 6.58], [0.06, 1.88, 8.05], [2.4, 3.49, 8.6], [3.22, 2.06, 8.62], [0.76, 3.45, 8.64], [0.75, 0.74, 9.23], [3.2, 4.84, 9.14], [2.41, 0.85, 9.54], [0.03, 4.72, 9.54], [0.22, 4.32, 11.11], [2.71, 1.15, 11.11], [4.85, 4.66, 12.68], [2.42, 0.83, 12.68], [3.17, 4.81, 13.04], [0.75, 0.68, 13.04], [0.75, 3.43, 13.62], [3.17, 2.06, 13.62], [2.42, 3.57, 13.98], [4.85, 1.91, 13.98], [0.25, 1.57, 15.55], [2.68, 3.92, 15.55], [4.85, 1.91, 17.12], [2.42, 3.57, 17.12], [3.17, 2.06, 17.48], [0.75, 3.43, 17.48], [0.75, 0.68, 18.06], [3.17, 4.81, 18.06], [2.42, 0.83, 18.42], [4.85, 4.66, 18.42], [0.25, 4.32, 19.99], [2.68, 1.17, 19.99], [4.85, 4.66, 21.55], [2.42, 0.83, 21.55], [3.17, 4.81, 21.92], [0.75, 0.68, 21.92], [0.75, 3.43, 22.49], [3.17, 2.06, 22.49], [2.42, 3.57, 22.85], [4.85, 1.91, 22.85], [0.34, 1.58, 24.41], [2.61, 3.92, 24.43], [0.01, 1.8, 25.98], [2.41, 3.45, 25.98], [3.16, 1.9, 26.17], [0.77, 3.27, 26.5], [0.75, 0.53, 26.88], [3.18, 4.64, 26.96], [2.44, 0.69, 27.16], [-0.0, 4.55, 27.4], [2.84, 1.16, 28.64], [0.03, 1.66, 47.2], [4.58, 4.4, 47.2], [0.97, 0.16, 46.39], [3.65, 2.91, 46.39], [2.16, 4.12, 46.4], [2.46, 1.37, 46.4], [4.24, 2.99, 44.6], [0.39, 0.25, 44.59], [2.6, 4.89, 43.26], [2.03, 2.14, 43.26], [3.54, 3.36, 42.86], [1.08, 0.62, 42.86], [4.39, 1.57, 42.05], [0.24, 4.31, 42.05], [2.66, 3.24, 40.95], [1.96, 0.5, 40.95], [3.5, 1.43, 40.13], [1.13, 4.18, 40.13], [4.48, 5.42, 39.74], [0.15, 2.68, 39.74], [1.86, 4.57, 38.4], [2.77, 1.82, 38.4], [0.15, 0.96, 37.06], [4.47, 3.71, 37.07], [1.13, 4.95, 36.67], [3.5, 2.21, 36.67], [1.96, 3.14, 35.85], [2.66, 0.4, 35.85], [0.24, 4.83, 34.76], [4.39, 2.09, 34.74], [1.1, 3.05, 33.96], [3.57, 0.3, 33.9], [2.04, 1.52, 33.55], [2.59, 4.26, 33.55], [4.29, 0.57, 32.2], [0.37, 3.48, 32.2], [2.64, 2.36, 30.99], [2.44, 4.86, 30.54], [3.6, 0.93, 30.37], [1.15, 3.47, 30.51], [0.15, 4.44, 29.05], [0.36, 1.83, 29.85]], "largest_force_eV_per_A": 0.016}, "notes_on_the_results": {"warnings": ["Alone, the slab of Si₂N₂O has states deep in its gap, as a face that isn't fully reconstructed does. Its bare levels, the dipole and the work may therefore be far from a real surface's, and so may the line-up where the crystals hardly bond.", "The crystals have begun to react or mix, and the values include that. These atoms have lost at least half of their shortest bonds to their own crystal, and are bonded to the other: 1 O of Ta₂O₅ (from Ta to Si).", "Alone, the slab of Si₂N₂O has rearranged, moving an atom of O by 1.6 Å. Its bare levels are that slab's, and the work is measured against it.", "The method joins the film to the table's slab again only where under 0.5 J/m² of work is left, so this joined cell is the search's own, and may not be the lowest. A lower one would have a higher work, and could have another line-up and dipole.", "The comparison with measurements had each search's own bare slabs and joined cell, so it doesn't test a work that is found this way."]}, "run_times": ["structure search with the learned potential PET-MAD and D3 (92 atoms): 218 s on 16 vCPUs (AMD EPYC).", "r²SCAN+rVV10 potentials and edges of a bulk crystal in our DFT code, 2 runs (10 to 14 atoms): 9 to 12 s each on 16 vCPUs (AMD EPYC, Intel Xeon).", "HSE06 band edges of a bulk crystal in our DFT code, 2 runs (10 to 14 atoms): 7 to 10 s each on 16 vCPUs (AMD EPYC).", "r²SCAN+rVV10 relaxation of a slab in our DFT code, 3 runs (42 to 92 atoms): 47 to 249 s each on 16 vCPUs (Intel Xeon).", "r²SCAN+rVV10 single point of a slab in our DFT code, 3 runs (42 to 92 atoms): 32 to 191 s each on 16 vCPUs (Intel Xeon).", "r²SCAN+rVV10 single point of the table's slab in our DFT code (50 atoms): 23 s on 16 vCPUs (AMD EPYC).", "HSE06 band edges of Si₂N₂O, at listed points and over the zone, in our DFT code (10 atoms): 11 s on 16 vCPUs (AMD EPYC).", "HSE06 band edges of Ta₂O₅, at listed points and over the zone, in our DFT code (14 atoms): 20 s on 16 vCPUs (AMD EPYC)."]}